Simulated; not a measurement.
{"material": "amorphous Si₅₉Al₄₁ oxynitride with 39% N", "family": "silicate, aluminate and oxynitride glasses", "design": {"Al": 41, "Mg": 0, "Sr": 0, "La": 0, "Y": 0, "Sc": 0, "Ta": 0, "Ti": 0, "nitrogen": 39}, "nominal_atomic_percent": {"Si": 23.58, "Al": 16.39, "O": 36.62, "N": 23.41}, "method": "One small cell of this glass, which a learned potential quenched from the melt. r²SCAN in the DFT code relaxed the atoms without spin, in a cell whose volume the potential had set, and HSE06 was run on the result. A gap lies between a cell's highest filled and lowest empty levels at Γ, so tail and defect states count. The formation energy is from the elements' crystals and O₂ and N₂ molecules, with no correction. The quench is many orders of magnitude faster than any real melt's, and the glass has no hydrogen or pores, so a deposited film may be denser or lighter. This composition may crystallise, unmix or lose nitrogen when it is really melted.", "check_against_measurements": "None of these values has been checked against measurements.", "atoms_in_the_cell": {"Al": 13, "N": 19, "O": 29, "Si": 19}, "shows_crystalline_order": false, "formation_energy_ev_per_atom": -2.159, "r2scan_gap_ev": 3.019, "hse06_gap_ev": 3.89, "relaxation": {"converged": true, "steps": 5, "energy_change_ev": -0.107, "largest_force_left_ev_per_angstrom": 0.054}, "structure_from_the_learned_potential": {"cubic_cell_side_angstrom": 9.871, "positions_angstrom": {"Al": [[7.454, 5.618, 4.987], [5.315, 4.328, 0.415], [9.739, 6.152, 1.716], [9.357, 7.808, 4.396], [6.928, 4.806, 8.231], [1.597, 3.468, 6.398], [5.136, 2.164, 2.737], [1.84, 5.939, 3.482], [0.569, 9.055, 7.08], [0.028, 0.517, 3.805], [6.917, 1.089, 5.293], [2.876, 8.779, 9.371], [2.293, 2.874, 3.654]], "N": [[7.215, 2.163, 6.835], [3.884, 7.175, 0.355], [3.338, 1.901, 2.597], [8.375, 1.33, 4.334], [0.946, 0.119, 2.261], [9.528, 1.594, 8.403], [1.752, 7.651, 6.893], [3.37, 9.552, 1.035], [4.57, 1.525, 7.154], [2.058, 0.143, 8.032], [8.43, 9.8, 0.602], [3.639, 9.208, 5.606], [6.398, 9.161, 5.577], [8.664, 9.043, 7.558], [8.029, 4.094, 4.089], [6.69, 0.775, 9.033], [9.727, 3.172, 6.049], [4.137, 6.18, 7.648], [0.65, 9.144, 5.15]], "O": [[1.773, 1.735, 0.375], [5.009, 6.795, 5.183], [8.77, 8.764, 3.061], [0.589, 2.467, 3.629], [4.315, 8.803, 8.289], [1.668, 5.825, 1.667], [1.974, 2.919, 7.971], [6.039, 5.779, 9.461], [3.636, 4.464, 0.578], [0.018, 7.652, 0.883], [4.829, 8.447, 3.183], [6.761, 6.055, 3.396], [6.478, 7.564, 7.875], [1.846, 5.964, 8.995], [2.506, 7.374, 4.096], [6.557, 5.301, 6.546], [0.084, 6.366, 3.538], [8.48, 4.147, 8.253], [2.026, 5.119, 6.366], [5.835, 3.399, 8.822], [2.725, 2.399, 5.383], [6.13, 1.041, 1.921], [2.619, 4.511, 3.801], [8.201, 7.162, 5.639], [5.94, 8.567, 0.797], [8.411, 5.059, 1.481], [4.552, 4.081, 5.869], [5.381, 1.964, 4.56], [6.024, 3.79, 1.998]], "Si": [[9.07, 2.842, 4.515], [8.394, 0.347, 8.798], [9.56, 9.056, 1.612], [6.736, 0.145, 0.761], [7.375, 8.288, 6.711], [2.385, 6.209, 7.465], [4.327, 2.499, 5.746], [6.035, 1.927, 8.019], [2.182, 8.313, 5.339], [8.754, 2.795, 7.373], [2.778, 5.799, 0.452], [4.496, 8.43, 1.585], [5.014, 8.42, 4.827], [1.369, 1.658, 8.707], [3.687, 0.035, 7.18], [2.361, 0.882, 1.652], [7.336, 4.715, 2.658], [4.909, 5.599, 6.264], [5.112, 7.133, 8.755]]}}, "structure_relaxed_by_dft": {"cubic_cell_side_angstrom": 9.871, "positions_angstrom": {"Al": [[7.459, 5.615, 4.971], [5.324, 4.31, 0.421], [9.742, 6.184, 1.683], [9.357, 7.814, 4.381], [6.938, 4.783, 8.225], [1.602, 3.463, 6.414], [5.13, 2.157, 2.741], [1.84, 5.939, 3.474], [0.547, 9.053, 7.064], [0.021, 0.533, 3.803], [6.921, 1.088, 5.313], [2.9, 8.791, 9.375], [2.29, 2.884, 3.643]], "N": [[7.22, 2.177, 6.841], [3.876, 7.187, 0.332], [3.341, 1.918, 2.592], [8.363, 1.332, 4.333], [0.96, 0.127, 2.276], [9.522, 1.596, 8.414], [1.73, 7.631, 6.881], [3.359, 9.553, 1.045], [4.575, 1.513, 7.154], [2.051, 0.134, 8.057], [8.439, 9.813, 0.605], [3.613, 9.21, 5.599], [6.379, 9.163, 5.592], [8.637, 9.07, 7.547], [8.078, 4.115, 4.085], [6.675, 0.755, 9.041], [9.743, 3.154, 6.062], [4.122, 6.151, 7.643], [0.642, 9.147, 5.149]], "O": [[1.766, 1.737, 0.385], [4.996, 6.802, 5.197], [8.773, 8.777, 3.059], [0.598, 2.455, 3.646], [4.311, 8.783, 8.268], [1.678, 5.828, 1.652], [1.984, 2.917, 7.986], [6.043, 5.763, 9.458], [3.648, 4.472, 0.575], [0.06, 7.69, 0.869], [4.818, 8.46, 3.193], [6.755, 6.047, 3.391], [6.465, 7.541, 7.861], [1.832, 5.931, 8.984], [2.513, 7.366, 4.098], [6.55, 5.291, 6.542], [0.088, 6.38, 3.511], [8.5, 4.152, 8.26], [2.024, 5.11, 6.351], [5.85, 3.381, 8.84], [2.723, 2.393, 5.378], [6.138, 1.047, 1.931], [2.622, 4.515, 3.786], [8.194, 7.165, 5.633], [5.957, 8.564, 0.839], [8.408, 5.088, 1.477], [4.554, 4.082, 5.854], [5.375, 1.971, 4.565], [6.04, 3.797, 2.002]], "Si": [[9.082, 2.836, 4.528], [8.379, 0.36, 8.805], [9.569, 9.072, 1.627], [6.753, 0.143, 0.779], [7.366, 8.286, 6.713], [2.367, 6.192, 7.455], [4.318, 2.495, 5.747], [6.04, 1.913, 8.019], [2.161, 8.303, 5.332], [8.766, 2.798, 7.378], [2.774, 5.789, 0.43], [4.498, 8.446, 1.59], [4.995, 8.427, 4.836], [1.357, 1.665, 8.722], [3.682, 0.021, 7.177], [2.364, 0.896, 1.66], [7.359, 4.721, 2.664], [4.914, 5.597, 6.264], [5.103, 7.103, 8.743]]}}, "run_times": ["a learned potential's quench at 7 K/ps in LAMMPS, 4 melts to a run, 4 runs (398 to 400 atoms): 4,247 to 4,650 s each on 4 vCPUs (AMD EPYC).", "a learned potential's quench of 6 small cells in LAMMPS (80 atoms): 249 s on 4 vCPUs (AMD EPYC).", "r²SCAN relaxation, 6 runs (80 atoms): 14 to 29 s each on 16 vCPUs (AMD EPYC, Intel Xeon).", "r²SCAN single point, 6 runs (80 atoms): 6 to 13 s each on 16 vCPUs (Intel Xeon).", "HSE06 single point, 6 runs (80 atoms): 20 to 26 s each on 16 vCPUs (Intel Xeon)."]}